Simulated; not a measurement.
{"film": "amorphous In–Ga–Zn oxide (In:Ga:Zn = 1:3:2)", "defect": "one added F", "series": "Added F atoms in amorphous In–Ga–Zn oxide (In:Ga:Zn = 1:3:2), from site to site", "method": "Plane-wave PAW DFT in our DFT code, at the one k-point (¼, ¼, ¼) and at the film's own fixed lattice. r²SCAN found the structures, with the middle of a smooth cutoff at 330 eV in the searches and then at 540 eV. HSE06, DD-PBE0 and HISS are single points at those structures, at 510 eV. DD-PBE0 has 1/ε∞ = 0.294 of exact exchange, by the film's calculated ε∞, and HISS is a double range-separated hybrid. An even number of electrons was relaxed without spin, and then tested for a lower magnetic state in r²SCAN, but not in the hybrids. \"HSE06, relaxed\" is no single point, but has each structure converged again in HSE06. At each charge DFT relaxed starting structures about the site. Where a first round of those gave a form of the wanted sort, with an even number of electrons, a learned potential proposed more. The lowest form of that sort was taken, which needn't be the lowest in the cell. Where hops were searched, it then settled, step by step, into any lower minimum that it reaches with its charge kept, either over less than 0.2 eV or, if that minimum is no hop away, by a way no higher than its lowest hop. The film wasn't annealed about it. Only the ion F⁻ was searched, between the film's atoms or in the place of an O that it pushes out. The first starts lay within about 3.5 Å of the chosen O, and were followed wherever they relaxed to. A hop moves the defect by over 1.5 Å, or changes which anions are bonded to each other. It keeps its charge all the way, and in r²SCAN has a barrier back of at least 0.15 eV. Ways on which the charge leaves for a band weren't aimed at, and don't count. A move of under 2.5 Å counts only if the ion both loses a metal and gains one. Changing places with an O was hardly searched. A hop may only cross the void that it's in, and leaving that can take several times as much, so the lowest doesn't show how mobile it is. A hop's barrier is r²SCAN's highest saddle over the start, with no zero-point energy or correction for images. Where it has several, those within 0.1 eV of that one were tested too, and some lower ones, as where its prefactor is large. Its rate adds the waiting time over any of them that lengthens the wait by a quarter or more in some method. An untested one may still be the slowest. A rate is along that one way, and counts no time in any minimum but the start. A hop's end may fall further. A single hop may be undone, so these aren't the activation energies of diffusion. Climbing-image nudged elastic bands (NEBs) ran towards the likeliest neighbouring minima. A saddle was sought at each hump, and any that converged was relaxed down both sides, until saddles, or NEBs with no hump, joined the two ends, or a few rounds had run. The lowest hops found are given, with each sort of end in turn. Rates are from harmonic transition-state theory with quantum modes and no thermal expansion, times Skodje and Truhlar's tunnelling factor for a parabolic barrier. A prefactor is one saddle's rate divided by exp(−barrier/kT), so it includes the zero-point energy, which the barrier leaves out. Every method's rate has r²SCAN's prefactor, in which any other mode within 15 cm⁻¹ of zero counts as 15. The modes are the whole cell's, at the lower cutoff. Structures and charges are r²SCAN's. A way that was still unjoined after a few rounds of NEBs was dropped, unless those put it under every joined hop, in which case more were run. In, Ga and Zn count as bonded to O, F or N within 2.65, 2.35 and 2.5 Å, and to Cl within 0.35 more. Two anions are bonded within 2.1 Å, or 2.3 with Cl. A metal's count of O leaves out an added O₂. Its bond to O is broken or made if it passes that length by 0.15 Å on both sides.", "film's_making": "The film is modelled by 8 cubic, periodic and stoichiometric cells of 168 atoms, with no surface and no hydrogen of their own. A learned potential cooled each from a melt, at 10 K/ps from 1,900 to 700 K, at no pressure. r²SCAN relaxed the cells to zero pressure, though a cube keeps a shear stress of about 1 GPa, and aged them: it put a vacancy (neutral, and +2) or a proton at each O, or a hydride beside each metal atom, relaxed, undid that and relaxed again, and kept any form that was over 0.04 eV lower with no O–O or metal–metal bond. A wider search can still find lower ones. A sputtered or ALD film isn't made so, and its structure may differ.", "known_errors": "At 14 sites of seven such defects in two compositions, r²SCAN's search was repeated with about twice the starts and paths. Two, of F and Cl in an O's place, found lower starts and hadn't ended. Of the others' 14 lowest barriers, eight stayed within 0.05 eV, and six fell, by 3 to 23%, so a lower hop is often missed. Converged again in cells four times as large, in r²SCAN at the lower cutoff, 13 barriers moved by 0.06 eV (root mean square; 4% of their mean), and one of them by about 20%. Another, which moves 26 atoms, didn't converge there. At the same structures, 94 r²SCAN barriers, none of them O₂'s, differed in VASP by 0.05 eV (root mean square; 4% of their mean), and the oxide ion's by 9%. Against the RPA at the same structures, 131 barriers of F, Cl, N₂ and the oxide ion differed by 8% in r²SCAN, 4% in HSE06, 5% in DD-PBE0 and 14% in HISS (root mean squares, over their mean of 1.3 eV). These defects' prefactors weren't tested, and nor was the harmonic approximation.", "lab_check": "We know of no measured barrier or rate that is surely this defect's, so these values are unchecked.", "cell": {"atoms": "In12 Ga36 Zn24 O96", "side_Å": 12.93, "film's_density_g/cm³": 5.48}, "site": "cell 7, site 104, an O that was chosen at random, apart from its cell's others", "charges": [{"charge": "−1", "start": {"it_is": "a fluoride ion", "its_anions": [{"atom": "F", "its_metals_(and_how_many_O_each_has)": "In at 2.24 Å (4 O), Ga at 2.26 Å (4 O)", "Bader_charge_e": -0.82}]}, "search": "21 relaxations at neighbouring places, 23 NEBs and 29 saddles, some of which may be the same", "hops": [{"hop": "F moves to another place", "its_move_Å": 2.78, "its_metals": {"kept": "In", "lost": "Ga", "gained": "GaZn"}, "saddles_on_the_way": 1, "film's_change": {"furthest_move": "F by 2.78 Å", "move_over_0.5_Å": "1 F and 3 O", "bonds_broken": "1 Zn–O", "bonds_made": "1 Ga–O and 1 Zn–O"}, "saddle": {"its_unstable_mode_moves_most": "F", "its_anions": [{"atom": "F", "its_metals_(and_how_many_O_each_has)": "Ga at 2.03 Å (4 O), In at 2.07 Å (4 O)", "Bader_charge_e": -0.8}], "atoms_within_3.5_Å_of_the_moving_F_xyz": "F 0.00 0.00 0.00; Ga -1.77 -0.15 -0.98; In -0.77 -0.06 1.92; O -0.57 0.39 -2.34; O 1.37 0.12 2.16; O 2.21 0.35 -1.29; O -2.49 -0.12 0.73; Ga 0.75 1.73 -2.04; Ga 2.76 0.20 0.48; O -1.85 -2.01 -1.08; O 0.99 2.93 -0.63; In 2.03 -1.49 -2.28; O 1.92 -2.83 -0.61; O -1.44 -2.03 2.44; Zn -0.71 3.41 0.14; Zn -2.62 -2.15 0.84", "imaginary_wavenumber_cm⁻¹": 105}, "end": {"it_is": "a fluoride ion", "its_anions": [{"atom": "F", "its_metals_(and_how_many_O_each_has)": "Zn at 2.11 Å (3 O), Ga at 2.14 Å (4 O), In at 2.16 Å (4 O)", "Bader_charge_e": -0.81}]}, "end_over_the_start_eV": {"r²SCAN": 0.79, "HSE06": 0.85, "DD-PBE0": 0.89, "HISS": 1.02, "HSE06, relaxed": 0.85}, "barrier_eV": {"r²SCAN": 1.35, "HSE06": 1.41, "DD-PBE0": 1.45, "HISS": 1.59, "HSE06, relaxed": 1.41}, "barrier's_range_across_methods": {"eV": 0.24, "percent_of_their_mean": 17}, "zero-point_change_eV": -0.02, "rates": {"100 °C": {"prefactor_THz": 3.0, "log10_of_the_rate_per_second": {"r²SCAN": -5.8, "HSE06": -6.6, "DD-PBE0": -7.1, "HISS": -9.0, "HSE06, relaxed": -6.5}, "range_in_decades": 3.2}, "250 °C": {"prefactor_THz": 2.8, "log10_of_the_rate_per_second": {"r²SCAN": -0.6, "HSE06": -1.1, "DD-PBE0": -1.5, "HISS": -2.9, "HSE06, relaxed": -1.1}, "range_in_decades": 2.3}, "400 °C": {"prefactor_THz": 2.8, "log10_of_the_rate_per_second": {"r²SCAN": 2.3, "HSE06": 1.9, "DD-PBE0": 1.6, "HISS": 0.5, "HSE06, relaxed": 1.9}, "range_in_decades": 1.8}}}, {"hop": "F moves to another place", "its_move_Å": 4.44, "its_metals": {"kept": "none", "lost": "InGa", "gained": "InZn"}, "saddles_on_the_way": 1, "film's_change": {"furthest_move": "F by 4.44 Å", "move_over_0.5_Å": "1 F"}, "saddle": {"its_unstable_mode_moves_most": "F", "its_anions": [{"atom": "F", "its_metals_(and_how_many_O_each_has)": "Ga at 1.99 Å (5 O), In at 2.16 Å (5 O), Ga at 2.24 Å (4 O)", "Bader_charge_e": -0.79}], "atoms_within_3.5_Å_of_the_moving_F_xyz": "F 0.00 0.00 0.00; Ga 0.33 1.83 0.72; In -0.60 0.33 -2.05; Ga 0.34 -1.96 1.04; O -0.51 -2.29 -0.55; O -0.25 2.22 -1.09; O 1.18 0.74 2.15; O -0.84 -1.39 2.32; O -1.17 1.70 2.11; O 2.17 -1.84 0.80; O 2.25 1.98 0.16; Zn 2.91 0.20 0.85; Ga -0.41 0.22 3.18; Ga -2.28 -2.34 -0.98; O 0.96 -0.83 -3.17; O -2.15 -1.21 -2.43", "imaginary_wavenumber_cm⁻¹": 26}, "end": {"it_is": "a fluoride ion", "its_anions": [{"atom": "F", "its_metals_(and_how_many_O_each_has)": "Zn at 2.10 Å (5 O), In at 2.18 Å (5 O)", "Bader_charge_e": -0.81}]}, "end_over_the_start_eV": {"r²SCAN": 0.32, "HSE06": 0.31, "DD-PBE0": 0.3, "HISS": 0.26, "HSE06, relaxed": 0.31}, "barrier_eV": {"r²SCAN": 1.39, "HSE06": 1.42, "DD-PBE0": 1.44, "HISS": 1.53, "HSE06, relaxed": 1.41}, "barrier's_range_across_methods": {"eV": 0.14, "percent_of_their_mean": 10}, "zero-point_change_eV": 0.01, "rates": {"100 °C": {"prefactor_THz": 1.4, "log10_of_the_rate_per_second": {"r²SCAN": -6.6, "HSE06": -7.1, "DD-PBE0": -7.2, "HISS": -8.6, "HSE06, relaxed": -6.9}, "range_in_decades": 1.9}, "250 °C": {"prefactor_THz": 1.5, "log10_of_the_rate_per_second": {"r²SCAN": -1.2, "HSE06": -1.5, "DD-PBE0": -1.7, "HISS": -2.6, "HSE06, relaxed": -1.4}, "range_in_decades": 1.4}, "400 °C": {"prefactor_THz": 1.5, "log10_of_the_rate_per_second": {"r²SCAN": 1.8, "HSE06": 1.5, "DD-PBE0": 1.4, "HISS": 0.7, "HSE06, relaxed": 1.6}, "range_in_decades": 1.1}}}], "barriers_of_the_other_hops_that_were_found,_in_r²SCAN_at_the_lower_cutoff_eV": [1.39, 1.68, 1.79, 1.92, 2.19, 2.52]}], "note_on_the_runs": "A run of rough relaxations has up to four, with the time of all and the steps of the longest.", "run_times": ["rough r²SCAN relaxations of a search, in our DFT code, 6 runs (169 atoms): 165 to 987 s each on 4 vCPUs (AMD EPYC, AMD EPYC 9755, Intel Xeon).", "rough r²SCAN bands, with their saddles and descents, in our DFT code, 23 runs (169 atoms): 457 to 8,482 s each on 4 vCPUs (AMD EPYC, AMD EPYC 9755, Intel Xeon).", "r²SCAN saddle search and single point, in our DFT code, 2 runs (169 atoms): 316 to 325 s each on 8 vCPUs (AMD EPYC 9755).", "single points in HSE06, DD-PBE0, HISS, with the search for lower states, in our DFT code, 4 runs (169 atoms): 40 to 43 s each on one H100.", "HSE06 saddle search and single point, in our DFT code, 2 runs (169 atoms): 27 to 66 s each on one H100.", "r²SCAN relaxation and single point, in our DFT code, 2 runs (169 atoms): 296 to 734 s each on 8 vCPUs (AMD EPYC 9755, Intel Xeon).", "HSE06 relaxation and single point, in our DFT code, 2 runs (169 atoms): 22 to 23 s each on one H100.", "the whole cell's rough r²SCAN force constants, by finite differences, in our DFT code, 3 runs (169 atoms): 202 to 232 s each on one H100."]}